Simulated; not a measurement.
{"material": "Fm-3m CrN(100) on Pnma CaSnO₃(010)", "family": "junctions of semiconductors and insulators", "design": {"substrate": "CaSnO3", "film": "CrN", "fit": 1}, "method": "One abrupt interface between two stoichiometric slabs in vacuum, at 0 K, with the film strained to the substrate. Indices are on the axes of each space group's standard setting. Each crystal was relaxed beforehand in r²SCAN+rVV10 in VASP. The learned potential PET-MAD ranked its faces and endings, and with D3 chose the arrangement, and but for magnetic metals and some other magnets set the film's thinning and inner displacements and each slab's far face, which DFT holds as they are. r²SCAN+rVV10 in our DFT code (PAW, 480 eV, dipole correction) relaxed up to 6 Å on each side of the interface, and the same atoms of each slab alone, for up to three pairs of endings. The values are those of the pair with the highest work of separation less the cost of its two cuts, which is the potential's less what the bare slabs gain in DFT. Band edges are those of the unstrained bulk crystals in HSE06, plus any spin–orbit shift from r²SCAN in VASP, lined up by the atoms' potentials in each slab's middle, and followed to the interface along any field there.", "check_against_measurements": {"summary": "The valence offsets were compared with published measurements on 103 pairs, whatever face was measured, and the conduction offsets on 40, many of them derived from measured gaps. They were 0.91 and 0.93 eV off (root mean square). Half of the valence offsets were within 0.38 eV, but 19 missed by over 1 eV, and the worst by 3.9 eV. Sorted afterwards, those with a face that is said to be made neutral by a partly filled plane, or with a warning of a field, did no better than predicting no change, and those with a gap of over 6 eV were about 1.2 eV off. The work and the dipole are unchecked. About a fifth of the library was added after this comparison: most of its magnets, ordered alloys and semimetals, every crystal of over 24 atoms, and those with Pr, Nd or a noble gas.", "properties": {"valence offset": {"bar": "missed, with a mean error in a change of 0.92 eV, against a bar of 0.35 and 1.76 for predicting no change", "least_change_taken_as_resolved": "0.95 eV"}, "conduction offset": {"bar": "missed, with a mean error in a change of 0.70 eV, against a bar of 0.35 and 1.42 for predicting no change", "least_change_taken_as_resolved": "0.95 eV"}}}, "known_limit": "Our DFT code often warns that a k-mesh, which is shifted off Γ, lacks the crystal's symmetry. For 107 bulk crystals with that warning, the HSE06 gaps were within 0.1 eV of VASP's. Its effect on the slabs is untested.", "warnings": ["Real CrN has another antiferromagnetic order than this one.", "HSE06 can miss a magnet's gap by over 1 eV. It makes those of iron(III)'s and chromium(III)'s oxides too wide, and those of manganese(II)'s compounds too narrow.", "Nothing tests how far the two crystals would react in time, or whether this interface could be grown. Other faces, endings or oxygen contents can give very different values."], "caution": "Some of these results are doubtful; see the notes after them.", "substrate": {"formula": "CaSnO3", "space_group": "Pnma", "lattice_lengths_A": [5.683, 7.885, 5.51], "face": "(010)", "cells_in_the_ending": 1, "outer_planes_before_relaxing": "O₂, Sn₂ at 0.4 Å, O₂ at 0.9 Å, Ca₂O₂ at 2.4 Å", "on_the_relaxed_bare_face": "each element's outermost atom lies at a depth of 0.0 Å for O, 0.4 Å for Sn and 2.3 Å for Ca", "hse06_gap_eV": 4.21, "r2scan_rvv10_gap_without_spin_orbit_coupling_eV": 3.25, "spin_orbit_coupling_included": true, "bare_ionisation_energy_eV": 7.58, "bare_electron_affinity_eV": 3.37}, "film": {"formula": "CrN", "space_group": "Fm-3m", "lattice_lengths_A": [4.15, 4.15, 4.15], "face": "(100)", "cells_in_the_ending": 1, "outer_planes_before_relaxing": "Cr₂N₂, Cr₂N₂ at 2.1 Å", "on_the_relaxed_bare_face": "each element's outermost atom lies at a depth of 0.0 Å for N and 0.1 Å for Cr", "space_group_note": "The group is that without the spins. The cell was relaxed in a magnetic order of lower symmetry.", "note": "The lattice lengths are the unstrained crystal's, and the bare levels the strained film's.", "hse06_gap_eV": 1.62, "r2scan_rvv10_gap_without_spin_orbit_coupling_eV": 0.29, "spin_orbit_coupling_included": false, "bare_ionisation_energy_eV": 4.71, "bare_electron_affinity_eV": 3.09}, "fit": "2 cells of CrN(100) on 1 of CaSnO₃(010), with [01-1] along [001], in 31.3 Å² and 138 atoms; the film is strained by −4.4% and −4.8% in the plane and +5.1% along its normal", "values": {"valence_offset_eV": 2.75, "conduction_offset_eV": 0.16, "work_of_separation_J_per_m2": 2.35, "shortest_distance_across_A": 2.01, "interface_dipole_eV": -0.12, "alignment": "staggered (type II), with the lower conduction edge in CaSnO₃ and the higher valence edge in CrN"}, "standard_errors": {}, "definitions": {"valence_offset_eV": "The film's valence edge less the substrate's.", "conduction_offset_eV": "The film's conduction edge less the substrate's.", "work_of_separation_J_per_m2": "The energy to part the interface into two relaxed slabs, with the film still strained.", "shortest_distance_across_A": "The shortest distance between an atom of the substrate and one of the film.", "interface_dipole_eV": "How far joining raises the film's levels against the substrate's, from where a common vacuum level puts them."}, "search": ["the learned potential PET-MAD, with D3's dispersion, relaxed 32 placings of 2 pairs of endings, and has a work of separation of 2.37 J/m² for this one", "CaSnO₃ ends, before relaxing and in one cell of its face, in O₂, Sn₂ at 0.4 Å, O₂ at 0.9 Å, Ca₂O₂ at 2.4 Å", "CrN ends, before relaxing and in one cell of its face, in Cr₂N₂, Cr₂N₂ at 2.1 Å", "the potential has no spin, and was given Al in place of Cr", "in the search, magnetic CrN kept its bulk's structure throughout"], "other_endings": [], "bonding": "shortest distance across 2.01 Å (Cr–O, the film's atom first); contacts within 1.17 times their covalent radii and 0.7 Å of both atoms' shortest: Cr–O 6.4 per nm² at 2.01 Å, N–Sn 6.4 per nm² at 2.24–2.25 Å", "magnetism": ["bulk CrN is antiferromagnetic, with 2.8 µB on Cr, which came lowest from 3 collinear starts in VASP's r²SCAN before it was relaxed, by 23 meV for each magnetic atom; longer and non-collinear orders weren't tried, and the real crystal's may differ", "in our DFT code's spheres, which differ from VASP's, its magnetic atoms nearest the interface have 2.2 µB on Cr, against 2.2 µB on Cr at the bare face; inside the slab they have 2.2 µB on Cr", "CrN's cells are counted as magnetic ones, and its slab's moments needn't cancel", "with spins started as in the bulk, the joined cell has 0.1 µB, and its parts 0.0"], "moments_of_the_structures_atoms_bohr_magnetons": [-0.0, -0.0, -0.0, -0.0, 0.0, -0.0, -0.0, -0.0, 0.0, -0.0, -0.0, 0.0, -0.0, 0.0, -0.0, -0.0, -0.0, 0.0, 0.0, -0.0, 0.0, 0.0, 0.0, 0.0, 0.0, 0.0, -0.0, 0.0, 0.0, 0.0, 0.0, 0.0, 0.0, 0.0, 0.0, 0.0, 0.0, 0.0, 0.0, 0.0, 0.0, 0.0, 0.0, 0.0, 0.01, 0.01, 0.0, 0.0, 0.0, 0.0, 2.25, -0.02, -2.25, 0.02, 2.21, 0.04, -2.21, -0.04, 2.23, -0.0, -2.22, 0.0, 2.23, -0.0, -2.23, 0.0, 2.24, 0.0, -2.24, 0.0, 2.23, 0.0, -2.23, 0.0, 2.24, 0.0, -2.24, -0.0, 2.22, 0.01, -2.22, -0.01, 2.2, 0.01, -2.21, 0.01, 2.17, -0.01, -2.19, 0.02, 2.21, -0.02, -2.19, -0.01, 2.25, -0.02, -2.25, 0.02, 2.21, 0.04, -2.21, -0.04, 2.23, -0.0, -2.22, 0.0, 2.23, -0.0, -2.23, 0.0, 2.24, 0.0, -2.24, -0.0, 2.23, 0.0, -2.23, 0.0, 2.24, 0.0, -2.24, 0.0, 2.22, 0.01, -2.22, -0.01, 2.2, -0.01, -2.21, -0.0, 2.18, -0.0, -2.18, 0.02, 2.22, 0.01, -2.19, -0.0], "structure": {"cell_A": [[5.51, 0.0, 0.0], [0.0, 5.683, 0.0], [0.0, 0.0, 56.0]], "symbols": "Ca Ca O O O O Sn Sn O O Ca Ca O O O O Sn Sn O O Ca Ca O O O O Sn Sn O O Ca Ca O O O O Sn Sn O O Ca Ca O O O O Sn Sn O O Cr N Cr N Cr N Cr N Cr N Cr N Cr N Cr N Cr N Cr N Cr N Cr N Cr N Cr N Cr N Cr N Cr N Cr N Cr N Cr N Cr N Cr N Cr N Cr N Cr N Cr N Cr N Cr N Cr N Cr N Cr N Cr N Cr N Cr N Cr N Cr N Cr N Cr N Cr N Cr N Cr N Cr N Cr N Cr N", "substrate_atoms": 50, "positions_from_the_learned_potential_A": [[2.88, 0.35, 7.31], [5.38, 3.2, 7.31], [3.23, 2.62, 7.12], [5.04, 5.46, 7.13], [1.04, 1.75, 8.69], [1.72, 4.59, 8.69], [0.02, 0.01, 9.08], [2.74, 2.85, 9.08], [4.46, 3.94, 9.5], [3.8, 1.1, 9.5], [2.83, 5.37, 11.07], [5.44, 2.53, 11.07], [2.18, 3.06, 11.06], [0.57, 0.22, 11.06], [3.84, 1.14, 12.6], [4.42, 3.98, 12.6], [2.76, 2.84, 13.02], [0.0, 0.0, 13.02], [1.67, 4.54, 13.45], [1.09, 1.7, 13.45], [2.68, 0.31, 15.0], [0.08, 3.15, 15.0], [3.32, 2.62, 15.0], [4.94, 5.47, 15.0], [1.09, 1.7, 16.54], [1.67, 4.54, 16.54], [0.0, 0.0, 16.97], [2.76, 2.84, 16.97], [4.42, 3.98, 17.39], [3.84, 1.14, 17.39], [2.83, 5.38, 18.94], [5.43, 2.54, 18.94], [2.19, 3.06, 18.94], [0.57, 0.22, 18.94], [3.84, 1.13, 20.49], [4.42, 3.97, 20.49], [2.75, 2.82, 20.89], [0.01, 5.66, 20.89], [1.65, 4.51, 21.38], [1.1, 1.67, 21.38], [2.68, 0.25, 22.92], [0.07, 3.09, 22.92], [3.31, 2.65, 22.86], [4.96, 5.48, 22.86], [1.3, 1.52, 24.54], [1.45, 4.36, 24.55], [5.47, 0.04, 24.81], [2.79, 2.88, 24.81], [4.2, 4.22, 25.16], [4.06, 1.38, 25.16], [0.39, 1.43, 48.88], [1.77, 0.01, 48.88], [3.14, 1.43, 48.88], [4.52, 0.01, 48.88], [1.87, 0.01, 46.7], [3.24, 1.43, 46.7], [4.62, 0.01, 46.7], [0.49, 1.43, 46.7], [3.34, 1.43, 44.52], [4.72, 0.01, 44.52], [0.59, 1.43, 44.52], [1.97, 0.01, 44.52], [4.82, 0.01, 42.34], [0.69, 1.43, 42.34], [2.07, 0.01, 42.34], [3.44, 1.43, 42.34], [0.79, 1.43, 40.16], [2.17, 0.01, 40.16], [3.54, 1.43, 40.16], [4.92, 0.01, 40.16], [2.26, 0.01, 37.99], [3.64, 1.43, 37.99], [5.02, 0.01, 37.99], [0.89, 1.43, 37.99], [3.74, 1.43, 35.81], [5.12, 0.01, 35.81], [0.99, 1.43, 35.81], [2.36, 0.01, 35.81], [5.22, 0.01, 33.63], [1.09, 1.43, 33.63], [2.46, 0.01, 33.63], [3.84, 1.43, 33.63], [1.19, 1.43, 31.45], [2.56, 0.01, 31.45], [3.94, 1.43, 31.45], [5.32, 0.01, 31.45], [2.66, 0.01, 29.28], [4.04, 1.43, 29.28], [5.42, 0.01, 29.28], [1.29, 1.43, 29.28], [4.14, 4.27, 27.1], [0.01, 0.01, 27.1], [1.39, 4.27, 27.1], [2.76, 0.01, 27.1], [0.39, 4.27, 48.88], [1.77, 2.85, 48.88], [3.14, 4.27, 48.88], [4.52, 2.85, 48.88], [1.87, 2.85, 46.7], [3.24, 4.27, 46.7], [4.62, 2.85, 46.7], [0.49, 4.27, 46.7], [3.34, 4.27, 44.52], [4.72, 2.85, 44.52], [0.59, 4.27, 44.52], [1.97, 2.85, 44.52], [4.82, 2.85, 42.34], [0.69, 4.27, 42.34], [2.07, 2.85, 42.34], [3.44, 4.27, 42.34], [0.79, 4.27, 40.16], [2.17, 2.85, 40.16], [3.54, 4.27, 40.16], [4.92, 2.85, 40.16], [2.26, 2.85, 37.99], [3.64, 4.27, 37.99], [5.02, 2.85, 37.99], [0.89, 4.27, 37.99], [3.74, 4.27, 35.81], [5.12, 2.85, 35.81], [0.99, 4.27, 35.81], [2.36, 2.85, 35.81], [5.22, 2.85, 33.63], [1.09, 4.27, 33.63], [2.46, 2.85, 33.63], [3.84, 4.27, 33.63], [1.19, 4.27, 31.45], [2.56, 2.85, 31.45], [3.94, 4.27, 31.45], [5.32, 2.85, 31.45], [2.66, 2.85, 29.28], [4.04, 4.27, 29.28], [5.42, 2.85, 29.28], [1.29, 4.27, 29.28], [4.14, 1.43, 27.1], [0.01, 2.85, 27.1], [1.39, 1.43, 27.1], [2.76, 2.85, 27.1]], "relaxed_positions_A": [[2.88, 0.35, 7.31], [5.38, 3.2, 7.31], [3.23, 2.62, 7.12], [5.04, 5.46, 7.13], [1.04, 1.75, 8.69], [1.72, 4.59, 8.69], [0.02, 0.01, 9.08], [2.74, 2.85, 9.08], [4.46, 3.94, 9.5], [3.8, 1.1, 9.5], [2.83, 5.37, 11.07], [5.44, 2.53, 11.07], [2.18, 3.06, 11.06], [0.57, 0.22, 11.06], [3.84, 1.14, 12.6], [4.42, 3.98, 12.6], [2.76, 2.84, 13.02], [0.0, 0.0, 13.02], [1.67, 4.54, 13.45], [1.09, 1.7, 13.45], [2.68, 0.31, 15.0], [0.08, 3.15, 15.0], [3.32, 2.62, 15.0], [4.94, 5.47, 15.0], [1.09, 1.7, 16.54], [1.67, 4.54, 16.54], [0.0, 0.0, 16.97], [2.76, 2.84, 16.97], [4.42, 3.98, 17.39], [3.84, 1.14, 17.39], [2.83, 5.38, 18.94], [5.43, 2.54, 18.94], [2.19, 3.06, 18.94], [0.57, 0.22, 18.94], [3.85, 1.15, 20.47], [4.42, 3.99, 20.46], [2.76, 2.84, 20.9], [0.0, 5.68, 20.9], [1.67, 4.54, 21.36], [1.09, 1.69, 21.36], [2.68, 0.27, 22.92], [0.08, 3.11, 22.92], [3.33, 2.65, 22.85], [4.95, 5.48, 22.85], [1.25, 1.59, 24.46], [1.53, 4.43, 24.46], [5.5, 0.05, 24.8], [2.78, 2.89, 24.81], [4.31, 4.13, 25.17], [3.98, 1.3, 25.17], [0.34, 1.4, 48.73], [1.71, -0.02, 48.73], [3.09, 1.4, 48.73], [4.47, -0.02, 48.73], [1.81, -0.02, 46.56], [3.19, 1.4, 46.56], [4.57, -0.02, 46.56], [0.44, 1.4, 46.56], [3.29, 1.4, 44.38], [4.67, -0.02, 44.38], [0.54, 1.4, 44.38], [1.91, -0.02, 44.38], [4.77, -0.02, 42.2], [0.64, 1.4, 42.2], [2.01, -0.02, 42.2], [3.39, 1.4, 42.2], [0.74, 1.4, 40.02], [2.11, -0.02, 40.02], [3.49, 1.4, 40.02], [4.87, -0.02, 40.02], [2.21, -0.02, 37.84], [3.59, 1.4, 37.84], [4.97, -0.02, 37.84], [0.84, 1.4, 37.84], [3.69, 1.4, 35.67], [5.07, -0.02, 35.67], [0.94, 1.4, 35.67], [2.31, -0.02, 35.67], [5.17, -0.02, 33.49], [1.04, 1.4, 33.49], [2.41, -0.02, 33.49], [3.79, 1.4, 33.49], [1.16, 1.41, 31.41], [2.53, -0.02, 31.43], [3.91, 1.4, 31.39], [5.29, -0.02, 31.37], [2.67, -0.02, 29.28], [4.03, 1.41, 29.29], [5.41, -0.02, 29.32], [1.27, 1.4, 29.27], [4.19, 4.23, 27.17], [0.04, -0.0, 27.05], [1.4, 4.25, 27.26], [2.77, -0.03, 27.29], [0.34, 4.25, 48.73], [1.71, 2.83, 48.73], [3.09, 4.25, 48.73], [4.47, 2.83, 48.73], [1.81, 2.83, 46.56], [3.19, 4.25, 46.56], [4.57, 2.83, 46.56], [0.44, 4.25, 46.56], [3.29, 4.25, 44.38], [4.67, 2.83, 44.38], [0.54, 4.25, 44.38], [1.91, 2.83, 44.38], [4.77, 2.83, 42.2], [0.64, 4.25, 42.2], [2.01, 2.83, 42.2], [3.39, 4.25, 42.2], [0.74, 4.25, 40.02], [2.11, 2.83, 40.02], [3.49, 4.25, 40.02], [4.87, 2.83, 40.02], [2.21, 2.83, 37.84], [3.59, 4.25, 37.84], [4.97, 2.83, 37.84], [0.84, 4.25, 37.84], [3.69, 4.25, 35.67], [5.07, 2.83, 35.67], [0.94, 4.25, 35.67], [2.31, 2.83, 35.67], [5.17, 2.83, 33.49], [1.04, 4.25, 33.49], [2.41, 2.83, 33.49], [3.79, 4.25, 33.49], [1.16, 4.24, 31.41], [2.53, 2.82, 31.37], [3.91, 4.25, 31.39], [5.29, 2.82, 31.44], [2.66, 2.82, 29.3], [4.03, 4.24, 29.3], [5.41, 2.82, 29.29], [1.27, 4.25, 29.27], [4.13, 1.39, 27.17], [0.03, 2.81, 27.29], [1.41, 1.41, 27.27], [2.75, 2.84, 27.06]], "largest_force_eV_per_A": 0.063}, "notes_on_the_results": {"warnings": ["Alone, the slab of CrN carries a field, by which its bare levels were moved 0.14 eV.", "In the slab of CrN, the elements' potentials have shifted from the bulk's by amounts that differ by 0.26 eV, and their mean places its edges.", "Alone, the slab of CrN has states deep in its gap, as a face that isn't fully reconstructed does. Its bare levels, the dipole and the work may therefore be far from a real surface's, and so may the line-up where the crystals hardly bond.", "The joined cell has next to no gap in r²SCAN, so the offsets depend on how the states there are filled."]}, "run_times": ["structure search with the learned potential PET-MAD and D3 (138 atoms): 197 s on 16 vCPUs (AMD EPYC).", "r²SCAN+rVV10 potentials and edges of a bulk crystal in our DFT code, 2 runs (4 to 20 atoms): 5 to 6 s each on 16 vCPUs (AMD EPYC).", "HSE06 band edges of a bulk crystal in our DFT code (20 atoms): 8 s on 60 vCPUs (AMD EPYC).", "HSE06 band edges of a bulk crystal in our DFT code (4 atoms): 26 s on 16 vCPUs (Intel Xeon).", "r²SCAN+rVV10 relaxation of a slab in our DFT code, 3 runs (50 to 138 atoms): 38 to 1,538 s each on 16 vCPUs (AMD EPYC).", "r²SCAN+rVV10 single point of a slab in our DFT code, 3 runs (50 to 138 atoms): 26 to 395 s each on 16 vCPUs (Intel Xeon)."]}